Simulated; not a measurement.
{"material": "AgIn2", "structure_type": "space group I4/mcm", "space_group": "I4/mcm (140)", "method": "Plane-wave PAW DFT, on a perfect, fully ordered crystal. r²SCAN, PBEsol and RPBE each relaxed it at 0 K within its space group, and searched its primitive cell for a lower electronic or magnetic state. Each keeps its own lattice. The main method is r²SCAN, whose lattice and moments any further method takes, with no such search. Spin–orbit coupling is left out unless it's named. The values are thermal means at 295 K over the interpolated bands' Fermi surface, of both spins. ρλ is the resistivity times the mean free path if every state has the same path, and at equal specularity and reflection a lower one usually means that walls and grain boundaries cost less. Its mean is that of the mean conductivity. The ballistic conductance is per area of the named plane. Sheets are counted in the double-zone scheme where the space group sticks bands together. These values have no lab check of their own.", "conventional_cell_by_method": {"r²SCAN": {"a_A": 6.9029, "c_A": 5.6418}, "PBEsol": {"a_A": 6.8361, "c_A": 5.5828}, "RPBE": {"a_A": 7.107, "c_A": 5.8153}}, "primitive_cell_in_r²SCAN": {"vectors_A": [[-3.4514, 3.4514, 2.8209], [3.4514, -3.4514, 2.8209], [3.4514, 3.4514, -2.8209]], "fractional_sites": [["Ag", 0.25, 0.25, 0.0], ["Ag", 0.75, 0.75, 0.0], ["In", 0.6549, 0.1549, 0.8098], ["In", 0.3451, 0.8451, 0.1902], ["In", 0.1549, 0.3451, 0.5], ["In", 0.8451, 0.6549, 0.5]]}, "by_method": {"r²SCAN": {"rho_lambda_1e-16_ohm_m2": {"along a": 9.54, "along c": 9.69, "mean": 9.59}, "ballistic_conductance_1e15_S_m2": {"(001)": 0.807, "(100)": 0.799, "(110)": 0.737, "(101)": 0.771, "(111)": 0.788, "mean over all planes": 0.782}, "area_of_both_spins_per_A2": 31.9, "mean_speed_1e5_m_s": 13.1, "states_per_eV_and_atom": 0.367}, "PBEsol": {"rho_lambda_1e-16_ohm_m2": {"along a": 9.26, "along c": 9.53, "mean": 9.35}, "ballistic_conductance_1e15_S_m2": {"(001)": 0.822, "(100)": 0.821, "(110)": 0.757, "(101)": 0.79, "(111)": 0.807, "mean over all planes": 0.802}, "area_of_both_spins_per_A2": 32.7, "mean_speed_1e5_m_s": 12.7, "states_per_eV_and_atom": 0.376}, "RPBE": {"rho_lambda_1e-16_ohm_m2": {"along a": 9.97, "along c": 11.2, "mean": 10.3}, "ballistic_conductance_1e15_S_m2": {"(001)": 0.714, "(100)": 0.751, "(110)": 0.704, "(101)": 0.705, "(111)": 0.725, "mean over all planes": 0.725}, "area_of_both_spins_per_A2": 29.5, "mean_speed_1e5_m_s": 11.5, "states_per_eV_and_atom": 0.429}, "r²SCAN with spin–orbit coupling": {"rho_lambda_1e-16_ohm_m2": {"along a": 9.63, "along c": 9.79, "mean": 9.68}, "ballistic_conductance_1e15_S_m2": {"(001)": 0.797, "(100)": 0.791, "(110)": 0.729, "(101)": 0.764, "(111)": 0.78, "mean over all planes": 0.775}, "area_of_both_spins_per_A2": 31.6, "mean_speed_1e5_m_s": 13.0, "states_per_eV_and_atom": 0.373}, "LAK": {"rho_lambda_1e-16_ohm_m2": {"along a": 9.62, "along c": 9.35, "mean": 9.53}, "ballistic_conductance_1e15_S_m2": {"(001)": 0.827, "(100)": 0.798, "(110)": 0.732, "(101)": 0.78, "(111)": 0.794, "mean over all planes": 0.787}, "area_of_both_spins_per_A2": 32.1, "mean_speed_1e5_m_s": 13.5, "states_per_eV_and_atom": 0.358}, "TASK": {"rho_lambda_1e-16_ohm_m2": {"along a": 9.52, "along c": 9.91, "mean": 9.64}, "ballistic_conductance_1e15_S_m2": {"(001)": 0.793, "(100)": 0.799, "(110)": 0.737, "(101)": 0.765, "(111)": 0.782, "mean over all planes": 0.778}, "area_of_both_spins_per_A2": 31.7, "mean_speed_1e5_m_s": 14.0, "states_per_eV_and_atom": 0.342}, "HSE06": {"rho_lambda_1e-16_ohm_m2": {"along a": 9.43, "along c": 9.44, "mean": 9.43}, "ballistic_conductance_1e15_S_m2": {"(001)": 0.824, "(100)": 0.809, "(110)": 0.745, "(101)": 0.786, "(111)": 0.802, "mean over all planes": 0.795}, "area_of_both_spins_per_A2": 32.4, "mean_speed_1e5_m_s": 14.5, "states_per_eV_and_atom": 0.338}}, "mean_rho_lambda": {"range_across_methods_as_percent_of_their_mean": 10.0, "over_copper's_in_the_same_functional": {"r²SCAN": 1.46, "PBEsol": 1.43, "RPBE": 1.49, "r²SCAN with spin–orbit coupling": 1.47, "LAK": 1.45, "TASK": 1.47, "HSE06": 1.43}}, "sheets_in_r²SCAN_at_0_K_with_at_least_1_percent_of_the_area": [{"copies": 1, "form": "open", "percent_of_the_area": 48.0, "mean_speed_1e5_m_s": 13.6}, {"copies": 1, "form": "open", "percent_of_the_area": 40.0, "mean_speed_1e5_m_s": 12.4}, {"copies": 1, "form": "closed, around electrons", "percent_of_the_area": 6.1, "mean_speed_1e5_m_s": 14.3}, {"copies": 2, "form": "closed, around holes", "percent_of_the_area": 4.3, "mean_speed_1e5_m_s": 11.8}], "percent_of_the_projected_states_within_0.1_eV_of_the_Fermi_level_in_r²SCAN": {"Ag s": 5, "Ag p": 3, "Ag d": 5, "In s": 18, "In p": 69, "In d": 1}, "run_times": ["r²SCAN relaxation of the crystal, with a search for lower electronic states, in the DFT code (6 atoms): 372 s on 32 vCPUs (AMD EPYC 9755).", "PBEsol relaxation of the crystal, with a search for lower electronic states, in the DFT code (6 atoms): 98 s on 32 vCPUs (AMD EPYC).", "RPBE relaxation of the crystal, with a search for lower electronic states, in the DFT code (6 atoms): 227 s on 32 vCPUs (AMD EPYC).", "r²SCAN Fermi surface, in the DFT code (6 atoms): 28 s on 16 vCPUs (Intel Xeon 6975P-C).", "PBEsol Fermi surface, in the DFT code (6 atoms): 17 s on 16 vCPUs (Intel Xeon).", "RPBE Fermi surface, in the DFT code (6 atoms): 37 s on 16 vCPUs (Intel Xeon).", "r²SCAN with spin–orbit coupling Fermi surface, in the DFT code (6 atoms): 33 s on 16 vCPUs (AMD EPYC).", "LAK Fermi surface, in the DFT code (6 atoms): 16 s on 16 vCPUs (AMD EPYC).", "TASK Fermi surface, in the DFT code (6 atoms): 28 s on 16 vCPUs (Intel Xeon 6975P-C).", "HSE06 Fermi surface, in the DFT code (6 atoms): 91 s on 16 vCPUs (Intel Xeon)."]}